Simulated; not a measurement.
{"series": "On Fe(110) with an adatom, one Fe atom takes one hfac after another", "what_changes": "their number", "about": "These values are gathered from the members' own records, and the series may have further members that aren't given here. A pair of members is compared in the methods that have both. The methods disagree on it if two put it in opposite orders, each by more than any stated margin, and it's otherwise too close to tell if one is within that margin. Signs are counted likewise. A percentage is null where the mean size is within the margin. Agreement between methods doesn't show that they're right.", "quantities": [{"quantity": "the energy to take up the last ligand from its acid, in eV", "methods_and_checks": ["A model of a step in thermal atomic layer etching. Materials and reagents are varied systematically, so this pair needn't be a known or workable etch. Each value is the energy of its equation's right side less the left, so a large positive one is a very unfavourable step. What isn't in square brackets is a gas. Each gas is the one written molecule, though some would condense or form dimers, as those of Al and Ga do strongly. Plane-wave PAW DFT, with no zero-point terms. Learned potentials proposed the structures, r²SCAN+rVV10 converged them, and any other method is a single point on those. RPBE has no dispersion term, so can put a state that dispersion binds, as it does a large adsorbed molecule, far too high. This sort of step hasn't been checked against measurements on surfaces."], "members": [{"member": "1", "note": "[surface] + Hhfac → [Fe with 1 hfac] + 0.5 H₂. A ligand's carbon atoms bond to the terrace. The surface has reduced one hfac or more, by their Bader charges. hfac is hexafluoroacetylacetonate.", "r²SCAN+rVV10": -3.06, "rev-vdW-DF2": -2.5, "RPBE": -0.42}, {"member": "2", "note": "[Fe with 1 hfac] + Hhfac → [Fe with 2 hfac] + 0.5 H₂. A ligand's carbon atoms bond to the terrace. The surface has reduced one hfac or more, by their Bader charges. hfac is hexafluoroacetylacetonate. Its own record lists a doubt.", "r²SCAN+rVV10": -3.38, "rev-vdW-DF2": -3.05, "RPBE": -0.79}], "agreement": {"margin": 0.03, "rev-vdW-DF2 against r²SCAN+rVV10": {"on_each_member's_sign": {"agree": 2, "disagree": 0}, "on_each_pair's_order": {"agree": 1, "disagree": 0}, "mean_difference": 0.445, "mean_absolute_difference_as_percent_of_the_mean_size": 13.8, "mean_absolute_difference_in_changes_between_members_as_percent_of_their_mean_size": 71.9}, "RPBE against r²SCAN+rVV10": {"on_each_member's_sign": {"agree": 2, "disagree": 0}, "on_each_pair's_order": {"agree": 1, "disagree": 0}, "mean_difference": 2.62, "mean_absolute_difference_as_percent_of_the_mean_size": 81.2, "mean_absolute_difference_in_changes_between_members_as_percent_of_their_mean_size": 15.6}}}, {"quantity": "the energy for the atom to leave with its ligands, in eV", "methods_and_checks": ["A model of a step in thermal atomic layer etching. Materials and reagents are varied systematically, so this pair needn't be a known or workable etch. Each value is the energy of its equation's right side less the left, so a large positive one is a very unfavourable step. What isn't in square brackets is a gas. Each gas is the one written molecule, though some would condense or form dimers, as those of Al and Ga do strongly. Plane-wave PAW DFT, with no zero-point terms. Learned potentials proposed the structures, r²SCAN+rVV10 converged them, and any other method is a single point on those. RPBE has no dispersion term, so can put a state that dispersion binds, as it does a large adsorbed molecule, far too high. This sort of step hasn't been checked against measurements on surfaces."], "members": [{"member": "1", "note": "[Fe with 1 hfac] → [flat surface] + Fe(hfac). A ligand's carbon atoms bond to the terrace. The surface has reduced one hfac or more, by their Bader charges. In r²SCAN+rVV10 another spin of Fe(hfac) lies within 0.3 eV, which the other methods didn't calculate and may prefer.", "r²SCAN+rVV10": 5.22, "rev-vdW-DF2": 4.52, "RPBE": 2.19}, {"member": "2", "note": "[Fe with 2 hfac] → [flat surface] + Fe(hfac)₂. A ligand's carbon atoms bond to the terrace. The surface has reduced one hfac or more, by their Bader charges. Its own record lists a doubt.", "r²SCAN+rVV10": 5.49, "rev-vdW-DF2": 4.93, "RPBE": 0.58}], "agreement": {"margin": 0.03, "all methods but RPBE": {"on_each_member's_sign": {"agree": 2, "disagree": 0}, "on_each_pair's_order": {"agree": 1, "disagree": 0}}, "all methods": {"on_each_member's_sign": {"agree": 2, "disagree": 0}, "on_each_pair's_order": {"agree": 0, "disagree": 1}}, "rev-vdW-DF2 against r²SCAN+rVV10": {"on_each_member's_sign": {"agree": 2, "disagree": 0}, "on_each_pair's_order": {"agree": 1, "disagree": 0}, "mean_difference": -0.63, "mean_absolute_difference_as_percent_of_the_mean_size": 11.8, "mean_absolute_difference_in_changes_between_members_as_percent_of_their_mean_size": 51.9}, "RPBE against r²SCAN+rVV10": {"on_each_member's_sign": {"agree": 2, "disagree": 0}, "on_each_pair's_order": {"agree": 0, "disagree": 1}, "mean_difference": -3.97, "mean_absolute_difference_as_percent_of_the_mean_size": 74.1, "mean_absolute_difference_in_changes_between_members_as_percent_of_their_mean_size": 696.3}}}, {"quantity": "the energy of the whole removal from this site, in eV", "methods_and_checks": ["A model of a step in thermal atomic layer etching. Materials and reagents are varied systematically, so this pair needn't be a known or workable etch. Each value is the energy of its equation's right side less the left, so a large positive one is a very unfavourable step. What isn't in square brackets is a gas. Each gas is the one written molecule, though some would condense or form dimers, as those of Al and Ga do strongly. Plane-wave PAW DFT, with no zero-point terms. Learned potentials proposed the structures, r²SCAN+rVV10 converged them, and any other method is a single point on those. RPBE has no dispersion term, so can put a state that dispersion binds, as it does a large adsorbed molecule, far too high. This sort of step hasn't been checked against measurements on surfaces."], "members": [{"member": "1", "note": "[surface] + Hhfac → [flat surface] + Fe(hfac) + 0.5 H₂. In r²SCAN+rVV10 another spin of Fe(hfac) lies within 0.3 eV, which the other methods didn't calculate and may prefer.", "r²SCAN+rVV10": 2.15, "rev-vdW-DF2": 2.02, "RPBE": 1.76}, {"member": "2", "note": "[surface] + 2 Hhfac → [flat surface] + Fe(hfac)₂ + H₂. Its own record lists a doubt.", "r²SCAN+rVV10": -0.95, "rev-vdW-DF2": -0.62, "RPBE": -0.63}], "agreement": {"margin": 0.03, "all methods but RPBE": {"on_each_member's_sign": {"agree": 2, "disagree": 0}, "on_each_pair's_order": {"agree": 1, "disagree": 0}}, "all methods": {"on_each_member's_sign": {"agree": 2, "disagree": 0}, "on_each_pair's_order": {"agree": 1, "disagree": 0}}, "rev-vdW-DF2 against r²SCAN+rVV10": {"on_each_member's_sign": {"agree": 2, "disagree": 0}, "on_each_pair's_order": {"agree": 1, "disagree": 0}, "mean_difference": 0.1, "mean_absolute_difference_as_percent_of_the_mean_size": 14.8, "mean_absolute_difference_in_changes_between_members_as_percent_of_their_mean_size": 14.8}, "RPBE against r²SCAN+rVV10": {"on_each_member's_sign": {"agree": 2, "disagree": 0}, "on_each_pair's_order": {"agree": 1, "disagree": 0}, "mean_difference": -0.035, "mean_absolute_difference_as_percent_of_the_mean_size": 22.9, "mean_absolute_difference_in_changes_between_members_as_percent_of_their_mean_size": 22.9}}}, {"quantity": "the energy of the whole removal from the bulk crystal, in eV", "methods_and_checks": ["A model of a step in thermal atomic layer etching. Materials and reagents are varied systematically, so this pair needn't be a known or workable etch. Each value is the energy of its equation's right side less the left, so a large positive one is a very unfavourable step. What isn't in square brackets is a gas. Each gas is the one written molecule, though some would condense or form dimers, as those of Al and Ga do strongly. Plane-wave PAW DFT, with no zero-point terms. Learned potentials proposed the structures, r²SCAN+rVV10 converged them, and any other method is a single point on those. RPBE has no dispersion term, so can put a state that dispersion binds, as it does a large adsorbed molecule, far too high. This sort of step hasn't been checked against measurements on surfaces."], "members": [{"member": "1", "note": "[Fe's share of the crystal] + Hhfac → Fe(hfac) + 0.5 H₂. In r²SCAN+rVV10 another spin of Fe(hfac) lies within 0.3 eV, which the other methods didn't calculate and may prefer.", "r²SCAN+rVV10": 2.74, "rev-vdW-DF2": 2.86, "RPBE": 2.45}, {"member": "2", "note": "[Fe's share of the crystal] + 2 Hhfac → Fe(hfac)₂ + H₂. Its own record lists a doubt.", "r²SCAN+rVV10": -0.36, "rev-vdW-DF2": 0.22, "RPBE": 0.05}], "agreement": {"margin": 0.03, "all methods but RPBE": {"on_each_member's_sign": {"agree": 1, "disagree": 1}, "on_each_pair's_order": {"agree": 1, "disagree": 0}}, "all methods": {"on_each_member's_sign": {"agree": 1, "disagree": 1}, "on_each_pair's_order": {"agree": 1, "disagree": 0}}, "rev-vdW-DF2 against r²SCAN+rVV10": {"on_each_member's_sign": {"agree": 1, "disagree": 1}, "on_each_pair's_order": {"agree": 1, "disagree": 0}, "mean_difference": 0.35, "mean_absolute_difference_as_percent_of_the_mean_size": 22.6, "mean_absolute_difference_in_changes_between_members_as_percent_of_their_mean_size": 14.8}, "RPBE against r²SCAN+rVV10": {"on_each_member's_sign": {"agree": 1, "disagree": 1}, "on_each_pair's_order": {"agree": 1, "disagree": 0}, "mean_difference": 0.06, "mean_absolute_difference_as_percent_of_the_mean_size": 22.6, "mean_absolute_difference_in_changes_between_members_as_percent_of_their_mean_size": 22.6}}}]}